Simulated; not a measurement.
{"material": "I4/m Nb₅Se₄(100) on F-43m SiC(110)", "family": "metals on semiconductors and insulators", "design": {"substrate": "SiC", "film": "Nb5Se4", "fit": 1}, "method": "One abrupt interface between two stoichiometric slabs in vacuum, at 0 K, with the film strained to the substrate. Indices are on the axes of each space group's standard setting. Each crystal was relaxed beforehand in r²SCAN+rVV10 in VASP. The learned potential PET-MAD ranked its faces and endings, and with D3 chose the arrangement, and but for magnetic metals and some other magnets set the film's thinning and inner displacements and each slab's far face, which DFT holds as they are. r²SCAN+rVV10 in our DFT code (PAW, 480 eV, dipole correction) relaxed up to 6 Å on each side of the interface, and the same atoms of each slab alone, for up to three pairs of endings. The values are those of the pair with the highest work of separation less the cost of its two cuts, which is the potential's less what the bare slabs gain in DFT. Band edges are those of the unstrained bulk crystals in HSE06, plus any spin–orbit shift from r²SCAN in VASP, lined up by the atoms' potentials in each slab's middle, and followed to the interface along any field there.", "check_against_measurements": {"summary": "The barriers were compared with published measurements on 249 pairs, whatever face was measured and with a pair's two barriers related by its measured gap, and were 0.45 eV off for electrons and 0.53 for holes (root mean square), with the largest misses on wide gaps. Their differences between two substrates under one metal beat predicting none, though for electrons only narrowly without the gaps of over 5 eV, but those between two metals on one substrate didn't: they were 0.44 eV off against 0.38, though 70% of those measured at 0.2 eV or more had the right sign. The works were compared with those of 62 pairs, mostly from liquid drops on ceramics or glass and then raised by 28% (the median by which the solid metals' calculated surface energies exceed their liquids' measured surface tensions), and were 0.76 J/m² too high on average, most of all on nitrides, SiC and diamond, and their differences were worse than predicting none (1.04 against 0.54 J/m²). The dipole is unchecked. Where two metals' barriers were calculated to differ by 0.65 eV or more, the measured difference was typically a third of that, so a ranking of metals is the calculation's, and may not hold in real contacts. The 25 electron barriers that were calculated at 0.6 eV or less, with 1.5 eV or more for holes, were 0.5 eV too low on average. About a fifth of the library was added after this comparison: most of its magnets, ordered alloys and semimetals, every crystal of over 24 atoms, and those with Pr, Nd or a noble gas. Eleven electron barriers with those metals, seven of them Cr's, were then 0.77 eV off, or 0.43 without Cr on BN, which was 2.2 eV too low. Three more were stopped unfinished.", "properties": {"electron barrier": {"bar": "missed, with an error in a change of substrate of 0.63 eV, against a bar of 0.40 and 1.31 for predicting no change", "least_change_taken_as_resolved": "0.65 eV"}, "hole barrier": {"bar": "missed, with an error in a change of substrate of 0.80 eV, against a bar of 0.40 and 1.71 for predicting no change", "least_change_taken_as_resolved": "0.8 eV"}}, "failed": {"a barrier's change between two metals on one substrate": "an error of 0.44 eV, against a bar of 0.40 and 0.38 for predicting no change", "work of separation": "an error in a change of 1.04 J/m², against a bar of 0.45 and 0.54 for predicting no change"}}, "known_limit": "Against measurements of liquid metals on crystals with a gap, this method's works of separation did worse than predicting no change. They are those of ideal, clean faces, and can be many times the measured ones, above all on diamond, SiC and nitrides. Our DFT code often warns that a k-mesh, which is shifted off Γ, lacks the crystal's symmetry. For 107 bulk crystals with that warning, the HSE06 gaps were within 0.1 eV of VASP's. Its effect on the slabs is untested.", "warnings": ["Nothing tests how far the two crystals would react in time, or whether this interface could be grown. Other faces, endings or oxygen contents can give very different values."], "caution": "Some of these results are doubtful; see the notes after them.", "substrate": {"formula": "SiC", "space_group": "F-43m", "lattice_lengths_A": [4.35, 4.35, 4.35], "face": "(110)", "cells_in_the_ending": 1, "outer_planes_before_relaxing": "SiC, SiC at 1.5 Å", "on_the_relaxed_bare_face": "each element's outermost atom lies at a depth of 0.0 Å for C and 0.2 Å for Si", "hse06_gap_eV": 2.22, "r2scan_rvv10_gap_without_spin_orbit_coupling_eV": 1.68, "spin_orbit_coupling_included": false, "bare_ionisation_energy_eV": 6.71, "bare_electron_affinity_eV": 4.49}, "film": {"formula": "Nb5Se4", "space_group": "I4/m", "lattice_lengths_A": [9.904, 9.904, 3.444], "face": "(100)", "cells_in_the_ending": 1, "outer_planes_before_relaxing": "Se, Nb at 0.9 Å, Nb at 1.5 Å, Se at 2.2 Å", "on_the_relaxed_bare_face": "each element's outermost atom lies at a depth of 0.0 Å for Se and 1.4 Å for Nb", "note": "The lattice lengths are the unstrained crystal's, and the bare levels the strained film's.", "bare_work_function_eV": 4.06}, "fit": "3 cells of Nb₅Se₄(100) on 8 of SiC(110), with [001] along [1-1-2], in 107.1 Å² and 273 atoms; the film is strained by +3.1% and +1.4% in the plane and −2.2% along its normal", "values": {"electron_barrier_eV": 0.52, "hole_barrier_eV": 1.7, "work_of_separation_J_per_m2": 1.19, "shortest_distance_across_A": 1.95, "interface_dipole_eV": -0.95}, "standard_errors": {}, "definitions": {"electron_barrier_eV": "The substrate's conduction edge less the Fermi level.", "hole_barrier_eV": "The Fermi level less the substrate's valence edge.", "work_of_separation_J_per_m2": "The energy to part the interface into two relaxed slabs, with the film still strained.", "shortest_distance_across_A": "The shortest distance between an atom of the substrate and one of the film.", "interface_dipole_eV": "How far joining raises the film's levels against the substrate's, from where a common vacuum level puts them."}, "search": ["the learned potential PET-MAD, with D3's dispersion, relaxed 32 placings, and has a work of separation of 0.95 J/m² for this one", "SiC ends, before relaxing and in one cell of its face, in SiC, SiC at 1.5 Å", "Nb₅Se₄ ends, before relaxing and in one cell of its face, in Se, Nb at 0.9 Å, Nb at 1.5 Å, Se at 2.2 Å"], "other_endings": [], "bonding": "shortest distance across 1.95 Å (Nb–C, the film's atom first); contacts within 1.17 times their covalent radii and 0.7 Å of both atoms' shortest: Nb–C 6.5 per nm² at 1.95–2.75 Å, Se–Si 2.8 per nm² at 2.29–2.44 Å, Nb–Si 8.4 per nm² at 2.50–2.99 Å", "structure": {"cell_A": [[6.152, 8.701, 0.0], [-6.152, 8.701, 0.0], [0.0, 0.0, 48.0]], "symbols": "Si C Si C Si C Si C Si C Si C Si C Si C Si C Si C Si C Si C Si C Si C Si C Si C Si C Si C Si C Si C Si C Si C Si C Si C Si C Si C Si C Si C Si C Si C Si C Si C Si C Si C Si C Si C Si C Si C Si C Si C Si C Si C Si C Si C Si C Si C Si C Si C Si C Si C Si C Si C Si C Si C Si C Si C Si C Si C Si C Si C Si C Si C Si C Si C Si C Si C Si C Si C Si C Si C Si C Si C Si C Si C Si C Si C Si C Si C Si C Si C Si C Si C Si C Si C Si C Si C Si C Si C Si C Si C Si C Si C Si C Si C Si C Si C Se Nb Nb Se Nb Se Nb Nb Se Se Nb Nb Se Nb Se Nb Nb Se Se Nb Nb Se Nb Se Nb Nb Se Se Nb Nb Se Nb Se Nb Nb Se Se Nb Nb Se Nb Se Nb Nb Se Se Nb Nb Se Nb Se Nb Nb Se Se Nb Nb Se Nb Se Nb Nb Se Se Nb Nb Se Nb Se Nb Nb Se Se Nb Nb Se Nb Se Nb Nb Se", "substrate_atoms": 192, "positions_from_the_learned_potential_A": [[-1.54, 6.3, 7.37], [-3.08, 5.48, 7.13], [-3.08, 4.35, 8.6], [-1.54, 7.64, 8.64], [-1.54, 6.52, 10.21], [-3.08, 5.43, 10.18], [-3.08, 4.35, 11.72], [-1.54, 7.62, 11.73], [-1.54, 6.53, 13.26], [-3.08, 5.44, 13.26], [-3.08, 4.35, 14.8], [-1.54, 7.61, 14.8], [-1.54, 6.53, 16.34], [-3.08, 5.44, 16.34], [3.08, 13.05, 17.87], [-1.54, 7.61, 17.87], [-1.52, 6.55, 19.4], [-3.06, 5.46, 19.41], [-3.04, 4.35, 20.93], [-1.51, 7.62, 20.92], [-1.53, 6.54, 22.42], [-3.03, 5.44, 22.47], [-2.92, 4.29, 23.95], [-1.52, 7.62, 23.91], [-1.54, 10.65, 7.37], [-3.08, 9.83, 7.13], [-3.08, 8.7, 8.6], [-1.54, 11.99, 8.64], [-1.54, 10.87, 10.21], [-3.08, 9.79, 10.18], [-3.08, 8.7, 11.72], [-1.54, 11.97, 11.73], [-1.54, 10.88, 13.26], [-3.08, 9.79, 13.26], [-3.08, 8.7, 14.8], [-1.54, 11.96, 14.8], [-1.54, 10.88, 16.34], [-3.08, 9.79, 16.34], [-3.08, 8.7, 17.87], [-1.54, 11.96, 17.87], [-1.53, 10.88, 19.42], [-3.08, 9.78, 19.42], [-3.06, 8.71, 20.97], [-1.51, 11.97, 20.95], [-1.54, 10.91, 22.54], [-3.07, 9.82, 22.5], [-3.17, 8.71, 24.04], [-1.45, 12.0, 24.02], [-4.62, 10.65, 7.37], [-0.0, 1.13, 7.13], [-0.0, 0.0, 8.6], [1.54, 3.29, 8.64], [-4.62, 10.87, 10.21], [-0.0, 1.08, 10.18], [-0.0, 0.0, 11.72], [1.54, 3.27, 11.73], [-4.61, 10.88, 13.26], [-0.0, 1.09, 13.26], [-6.15, 8.7, 14.8], [1.54, 3.26, 14.8], [1.54, 2.18, 16.34], [0.0, 1.09, 16.34], [-0.0, 17.4, 17.87], [1.54, 3.26, 17.87], [1.53, 2.16, 19.43], [0.02, 1.04, 19.42], [0.01, 17.35, 20.97], [1.52, 3.25, 20.97], [-4.64, 10.83, 22.54], [-0.01, 1.03, 22.5], [6.07, 8.6, 24.11], [1.52, 3.23, 24.06], [1.53, 6.3, 7.37], [-0.0, 5.48, 7.13], [-0.0, 4.35, 8.6], [1.54, 7.64, 8.64], [1.54, 6.52, 10.21], [-0.0, 5.43, 10.18], [-0.0, 4.35, 11.72], [1.54, 7.62, 11.73], [1.54, 6.53, 13.26], [-0.0, 5.44, 13.26], [0.0, 4.35, 14.8], [1.54, 7.61, 14.8], [1.54, 6.53, 16.34], [0.0, 5.44, 16.34], [0.0, 4.35, 17.87], [1.54, 7.61, 17.87], [1.54, 6.52, 19.37], [-0.01, 5.43, 19.39], [-0.01, 4.32, 20.9], [1.54, 7.61, 20.88], [1.52, 6.46, 22.35], [-0.03, 5.43, 22.42], [0.02, 4.25, 23.88], [1.43, 7.63, 23.75], [1.53, 10.65, 7.37], [-0.0, 9.83, 7.13], [-0.0, 8.7, 8.6], [1.54, 11.99, 8.64], [1.54, 10.87, 10.21], [-0.0, 9.79, 10.18], [-0.0, 8.7, 11.72], [1.54, 11.97, 11.73], [1.54, 10.88, 13.26], [-0.0, 9.79, 13.26], [0.0, 8.7, 14.8], [1.54, 11.96, 14.8], [1.54, 10.88, 16.34], [-0.0, 9.79, 16.34], [-0.0, 8.7, 17.87], [1.54, 11.96, 17.87], [1.55, 10.88, 19.41], [-0.0, 9.8, 19.42], [0.01, 8.72, 20.93], [1.57, 11.97, 20.98], [1.6, 10.92, 22.56], [0.04, 9.86, 22.51], [-0.03, 8.78, 24.03], [1.68, 12.05, 24.15], [1.53, 15.0, 7.37], [-0.0, 14.18, 7.13], [-0.0, 13.05, 8.6], [-4.62, 7.64, 8.64], [1.54, 15.22, 10.21], [-0.0, 14.14, 10.18], [-0.0, 13.05, 11.72], [-4.62, 7.62, 11.73], [1.54, 15.23, 13.26], [-0.0, 14.14, 13.26], [-0.0, 13.05, 14.8], [-4.61, 7.61, 14.8], [1.54, 15.23, 16.34], [-0.0, 14.14, 16.34], [-0.0, 13.05, 17.87], [-4.61, 7.61, 17.87], [-4.6, 6.54, 19.43], [0.02, 14.14, 19.42], [0.02, 13.06, 20.96], [-4.59, 7.59, 20.99], [-4.58, 6.53, 22.59], [0.03, 14.15, 22.52], [0.08, 12.84, 23.83], [-4.66, 7.66, 24.03], [-1.54, 15.0, 7.37], [3.07, 5.48, 7.13], [3.08, 4.35, 8.6], [4.61, 7.64, 8.64], [-1.54, 15.22, 10.21], [3.07, 5.43, 10.18], [3.08, 4.35, 11.72], [4.61, 7.62, 11.73], [-1.54, 15.23, 13.26], [3.08, 5.44, 13.26], [-3.08, 13.05, 14.8], [4.61, 7.61, 14.8], [4.61, 6.53, 16.34], [3.08, 5.44, 16.34], [-3.08, 13.05, 17.87], [4.61, 7.61, 17.87], [-1.53, 15.22, 19.41], [3.07, 5.43, 19.41], [-3.08, 13.03, 20.94], [4.61, 7.56, 20.97], [-1.55, 15.14, 22.54], [3.04, 5.4, 22.48], [-2.99, 12.96, 24.03], [4.51, 7.47, 24.1], [4.61, 10.65, 7.37], [3.07, 9.83, 7.13], [3.08, 8.7, 8.6], [-1.54, 3.29, 8.64], [4.61, 10.87, 10.21], [3.07, 9.79, 10.18], [3.08, 8.7, 11.72], [-1.54, 3.27, 11.73], [4.61, 10.88, 13.26], [3.08, 9.79, 13.26], [3.08, 8.7, 14.8], [-1.54, 3.26, 14.8], [4.61, 10.88, 16.34], [3.08, 9.79, 16.34], [3.08, 8.7, 17.87], [-1.54, 3.26, 17.87], [-1.52, 2.15, 19.38], [3.09, 9.79, 19.39], [3.09, 8.68, 20.89], [-1.53, 3.23, 20.91], [4.65, 10.81, 22.41], [3.09, 9.78, 22.42], [3.08, 8.49, 23.73], [-1.46, 3.17, 23.88], [-0.28, 3.06, 40.87], [-0.52, 5.41, 39.52], [-0.54, 1.06, 39.04], [-2.96, 4.94, 38.32], [3.26, 9.24, 37.56], [-4.76, 10.57, 37.29], [-1.37, 5.99, 36.4], [-0.78, 1.23, 35.83], [-3.44, 7.45, 35.64], [-1.26, 3.74, 34.88], [0.21, 15.76, 34.8], [-3.35, 5.21, 34.12], [-0.01, 0.68, 33.46], [-3.89, 7.78, 32.89], [-1.63, 6.17, 32.32], [-0.34, 16.14, 31.66], [-3.93, 5.64, 31.09], [-0.35, 3.09, 30.79], [-4.36, 8.12, 30.14], [-0.73, 5.62, 29.95], [-0.27, 0.92, 29.26], [-3.07, 4.96, 28.81], [3.44, 9.17, 28.07], [-4.8, 10.59, 27.36], [-1.75, 7.99, 25.91], [-0.72, 2.13, 25.59], [-2.43, 5.35, 25.86], [1.77, 5.96, 40.87], [1.53, 8.31, 39.52], [1.51, 3.96, 39.04], [-0.91, 7.84, 38.32], [-0.84, 3.44, 37.56], [-2.71, 13.47, 37.29], [0.68, 8.89, 36.4], [1.27, 4.13, 35.83], [-1.39, 10.35, 35.64], [0.79, 6.64, 34.88], [-3.89, 9.96, 34.8], [-1.3, 8.11, 34.12], [2.04, 3.59, 33.46], [-1.84, 10.68, 32.89], [0.42, 9.07, 32.32], [-4.44, 10.34, 31.66], [-1.83, 8.5, 30.97], [1.73, 6.0, 30.86], [-2.34, 10.99, 30.14], [1.27, 8.48, 29.91], [1.75, 3.8, 29.27], [-1.0, 7.81, 28.53], [-0.86, 3.56, 27.9], [-2.41, 13.28, 27.58], [0.83, 8.86, 26.88], [1.57, 4.2, 26.09], [1.03, 6.61, 25.46], [3.82, 8.86, 40.87], [3.58, 11.21, 39.52], [3.56, 6.86, 39.04], [1.14, 10.74, 38.32], [1.21, 6.34, 37.56], [-0.66, 16.37, 37.29], [2.73, 11.8, 36.4], [3.32, 7.03, 35.83], [0.66, 13.25, 35.64], [2.84, 9.54, 34.88], [-1.84, 12.86, 34.8], [0.75, 11.01, 34.12], [4.09, 6.49, 33.46], [0.21, 13.58, 32.89], [2.47, 11.97, 32.32], [-2.39, 13.24, 31.66], [0.16, 11.38, 31.0], [3.77, 8.86, 30.81], [-0.22, 13.88, 30.17], [3.32, 11.29, 29.89], [3.9, 6.62, 29.32], [0.92, 10.85, 28.58], [1.39, 6.29, 28.13], [-0.58, 16.31, 27.52], [2.59, 11.87, 26.92], [3.49, 6.74, 26.22], [3.02, 9.75, 25.63]], "relaxed_positions_A": [[-1.54, 6.3, 7.37], [-3.08, 5.48, 7.13], [-3.08, 4.35, 8.6], [-1.54, 7.64, 8.64], [-1.54, 6.52, 10.21], [-3.08, 5.43, 10.18], [-3.08, 4.35, 11.72], [-1.54, 7.62, 11.73], [-1.54, 6.53, 13.26], [-3.08, 5.44, 13.26], [-3.08, 4.35, 14.8], [-1.54, 7.61, 14.8], [-1.54, 6.53, 16.34], [-3.08, 5.44, 16.34], [3.08, 13.05, 17.87], [-1.54, 7.61, 17.87], [-1.55, 6.54, 19.4], [-3.08, 5.44, 19.41], [-3.09, 4.35, 20.93], [-1.55, 7.64, 20.92], [-1.56, 6.53, 22.41], [-3.09, 5.47, 22.45], [-3.11, 4.36, 23.93], [-1.54, 7.54, 23.93], [-1.54, 10.65, 7.37], [-3.08, 9.83, 7.13], [-3.08, 8.7, 8.6], [-1.54, 11.99, 8.64], [-1.54, 10.87, 10.21], [-3.08, 9.79, 10.18], [-3.08, 8.7, 11.72], [-1.54, 11.97, 11.73], [-1.54, 10.88, 13.26], [-3.08, 9.79, 13.26], [-3.08, 8.7, 14.8], [-1.54, 11.96, 14.8], [-1.54, 10.88, 16.34], [-3.08, 9.79, 16.34], [-3.08, 8.7, 17.87], [-1.54, 11.96, 17.87], [-1.54, 10.88, 19.42], [-3.08, 9.79, 19.42], [-3.09, 8.72, 20.97], [-1.54, 11.95, 20.97], [-1.55, 10.89, 22.58], [-3.08, 9.82, 22.54], [-3.16, 8.7, 24.07], [-1.55, 12.03, 24.04], [-4.62, 10.65, 7.37], [-0.0, 1.13, 7.13], [-0.0, 0.0, 8.6], [1.54, 3.29, 8.64], [-4.62, 10.87, 10.21], [-0.0, 1.08, 10.18], [-0.0, 0.0, 11.72], [1.54, 3.27, 11.73], [-4.61, 10.88, 13.26], [0.0, 1.09, 13.26], [-6.15, 8.7, 14.8], [1.54, 3.26, 14.8], [1.54, 2.18, 16.34], [0.0, 1.09, 16.34], [0.0, 17.4, 17.87], [1.54, 3.26, 17.87], [1.53, 2.17, 19.42], [-0.01, 1.08, 19.42], [-0.01, 17.4, 20.97], [1.52, 3.24, 20.97], [-4.65, 10.86, 22.55], [-0.04, 1.08, 22.52], [6.09, 8.61, 24.14], [1.44, 3.28, 24.08], [1.53, 6.3, 7.37], [-0.0, 5.48, 7.13], [-0.0, 4.35, 8.6], [1.54, 7.64, 8.64], [1.54, 6.52, 10.21], [-0.0, 5.43, 10.18], [-0.0, 4.35, 11.72], [1.54, 7.62, 11.73], [1.54, 6.53, 13.26], [0.0, 5.44, 13.26], [0.0, 4.35, 14.8], [1.54, 7.61, 14.8], [1.54, 6.53, 16.34], [0.0, 5.44, 16.34], [0.0, 4.35, 17.87], [1.54, 7.61, 17.87], [1.54, 6.53, 19.42], [-0.0, 5.45, 19.41], [0.0, 4.34, 20.92], [1.54, 7.63, 20.97], [1.54, 6.54, 22.52], [-0.0, 5.5, 22.43], [-0.02, 4.38, 23.86], [1.59, 7.58, 24.1], [1.53, 10.65, 7.37], [-0.0, 9.83, 7.13], [-0.0, 8.7, 8.6], [1.54, 11.99, 8.64], [1.54, 10.87, 10.21], [-0.0, 9.79, 10.18], [-0.0, 8.7, 11.72], [1.54, 11.97, 11.73], [1.54, 10.88, 13.26], [0.0, 9.79, 13.26], [0.0, 8.7, 14.8], [1.54, 11.96, 14.8], [1.54, 10.88, 16.34], [0.0, 9.79, 16.34], [0.0, 8.7, 17.87], [1.54, 11.96, 17.87], [1.53, 10.88, 19.42], [-0.0, 9.79, 19.42], [-0.0, 8.72, 20.97], [1.53, 11.95, 20.97], [1.54, 10.87, 22.56], [-0.0, 9.79, 22.54], [0.02, 8.66, 24.06], [1.59, 11.98, 24.09], [1.53, 15.0, 7.37], [-0.0, 14.18, 7.13], [-0.0, 13.05, 8.6], [-4.62, 7.64, 8.64], [1.54, 15.22, 10.21], [-0.0, 14.14, 10.18], [-0.0, 13.05, 11.72], [-4.62, 7.62, 11.73], [1.54, 15.23, 13.26], [0.0, 14.14, 13.26], [0.0, 13.05, 14.8], [-4.61, 7.61, 14.8], [1.54, 15.23, 16.34], [0.0, 14.14, 16.34], [0.0, 13.05, 17.87], [-4.61, 7.61, 17.87], [-4.62, 6.54, 19.42], [-0.0, 14.14, 19.42], [-0.01, 13.04, 20.95], [-4.62, 7.62, 20.95], [-4.63, 6.56, 22.52], [0.01, 14.13, 22.52], [0.01, 12.84, 23.86], [-4.66, 7.69, 23.94], [-1.54, 15.0, 7.37], [3.07, 5.48, 7.13], [3.08, 4.35, 8.6], [4.61, 7.64, 8.64], [-1.54, 15.22, 10.21], [3.07, 5.43, 10.18], [3.08, 4.35, 11.72], [4.61, 7.62, 11.73], [-1.54, 15.23, 13.26], [3.08, 5.44, 13.26], [-3.08, 13.05, 14.8], [4.61, 7.61, 14.8], [4.61, 6.53, 16.34], [3.08, 5.44, 16.34], [-3.08, 13.05, 17.87], [4.61, 7.61, 17.87], [-1.54, 15.22, 19.42], [3.07, 5.43, 19.41], [-3.09, 13.03, 20.94], [4.61, 7.6, 20.96], [-1.55, 15.18, 22.51], [3.04, 5.44, 22.45], [-3.04, 13.07, 23.97], [4.54, 7.5, 24.06], [4.61, 10.65, 7.37], [3.07, 9.83, 7.13], [3.08, 8.7, 8.6], [-1.54, 3.29, 8.64], [4.61, 10.87, 10.21], [3.07, 9.79, 10.18], [3.08, 8.7, 11.72], [-1.54, 3.27, 11.73], [4.61, 10.88, 13.26], [3.08, 9.79, 13.26], [3.08, 8.7, 14.8], [-1.54, 3.26, 14.8], [4.61, 10.88, 16.34], [3.08, 9.79, 16.34], [3.08, 8.7, 17.87], [-1.54, 3.26, 17.87], [-1.54, 2.18, 19.4], [3.08, 9.79, 19.4], [3.08, 8.7, 20.91], [-1.55, 3.28, 20.93], [4.62, 10.9, 22.47], [3.08, 9.82, 22.44], [3.1, 8.55, 23.76], [-1.52, 3.36, 23.96], [-0.02, 2.86, 40.76], [-0.26, 5.21, 39.41], [-0.28, 0.87, 38.94], [-2.69, 4.75, 38.22], [3.53, 9.05, 37.45], [-4.5, 10.37, 37.19], [-1.11, 5.8, 36.3], [-0.52, 1.03, 35.73], [-3.17, 7.26, 35.53], [-1.0, 3.55, 34.77], [0.47, 15.56, 34.69], [-3.08, 5.02, 34.01], [0.25, 0.49, 33.35], [-3.63, 7.58, 32.78], [-1.37, 5.97, 32.21], [-0.07, 15.94, 31.56], [-3.66, 5.43, 30.96], [-0.09, 2.87, 30.66], [-4.11, 7.92, 30.02], [-0.44, 5.51, 29.88], [-0.08, 0.62, 29.17], [-2.67, 4.77, 28.68], [3.58, 8.99, 28.01], [-4.59, 10.29, 27.3], [-1.65, 7.82, 25.86], [-0.48, 2.16, 25.49], [-3.6, 5.71, 25.81], [2.03, 5.76, 40.76], [1.79, 8.11, 39.41], [1.77, 3.77, 38.94], [-0.64, 7.65, 38.22], [-0.57, 3.25, 37.45], [-2.45, 13.27, 37.19], [0.94, 8.7, 36.3], [1.53, 3.93, 35.73], [-1.12, 10.16, 35.53], [1.05, 6.45, 34.77], [-3.63, 9.76, 34.69], [-1.03, 7.92, 34.01], [2.3, 3.39, 33.35], [-1.58, 10.48, 32.78], [0.68, 8.87, 32.21], [-4.18, 10.14, 31.56], [-1.54, 8.29, 30.88], [2.0, 5.79, 30.75], [-2.06, 10.8, 30.03], [1.51, 8.31, 29.79], [2.05, 3.57, 29.2], [-0.73, 7.67, 28.4], [-0.56, 3.33, 27.9], [-2.17, 13.21, 27.48], [1.18, 8.32, 26.35], [1.9, 3.92, 26.16], [-0.24, 5.37, 26.09], [4.08, 8.66, 40.76], [3.84, 11.01, 39.41], [3.82, 6.67, 38.94], [1.41, 10.55, 38.22], [1.48, 6.15, 37.45], [-0.4, 16.17, 37.19], [2.99, 11.6, 36.3], [3.58, 6.83, 35.73], [0.93, 13.06, 35.53], [3.1, 9.35, 34.77], [-1.58, 12.66, 34.69], [1.02, 10.82, 34.01], [4.35, 6.29, 33.35], [0.47, 13.38, 32.78], [2.74, 11.77, 32.21], [-2.12, 13.04, 31.56], [0.49, 11.18, 30.86], [4.0, 8.68, 30.79], [0.02, 13.69, 30.04], [3.47, 11.1, 29.8], [4.14, 6.51, 29.25], [1.24, 10.62, 28.34], [1.58, 6.08, 27.95], [-0.51, 16.12, 27.31], [2.81, 11.99, 26.71], [3.43, 6.61, 25.91], [3.37, 9.82, 25.66]], "largest_force_eV_per_A": 0.058}, "notes_on_the_results": {"warnings": ["Alone, the slab of SiC has states deep in its gap, as a face that isn't fully reconstructed does. Its bare levels, the dipole and the work may therefore be far from a real surface's, and so may the line-up where the crystals hardly bond.", "The joined cell has rearranged, moving an atom of Se in Nb₅Se₄ by 3.4 Å, and another search could end elsewhere.", "The crystals have begun to react or mix, and the values include that. These atoms have lost at least half of their shortest bonds to their own crystal, and are bonded to the other: 1 Se of Nb₅Se₄ (from Nb to Si)."]}, "run_times": ["structure search with the learned potential PET-MAD and D3 (273 atoms): 697 s on 16 vCPUs (Intel Xeon).", "r²SCAN+rVV10 potentials and edges of a bulk crystal in our DFT code (2 atoms): 6 s on 16 vCPUs (Intel Xeon).", "HSE06 band edges of a bulk crystal in our DFT code (2 atoms): 8 s on 16 vCPUs (Intel Xeon).", "r²SCAN+rVV10 relaxation of a slab in our DFT code, 3 runs (81 to 273 atoms): 138 to 1,736 s each on 16 vCPUs (AMD EPYC, Intel Xeon).", "r²SCAN+rVV10 single point of a slab in our DFT code (273 atoms): 640 s on 60 vCPUs (Intel Xeon).", "r²SCAN+rVV10 single point of a slab in our DFT code, 2 runs (81 to 192 atoms): 180 to 250 s each on 16 vCPUs (AMD EPYC, Intel Xeon)."]}